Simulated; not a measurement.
{"formula": "Ti10Sb6P", "space_group": "P-31m", "property": "plasma frequency and Fermi velocity", "method": {"name": "r²SCAN", "program": "The DFT code and BoltzTraP2 26.3.1", "known_error": "In our tests on 28 metals, its plasma frequencies missed the measured ones by 13% in the median and were mostly too high, most of all in the magnets Fe and FeSn, at 1.7 and 2.6 times the measured."}, "notes": ["BoltzTraP2 interpolated the bands from 621 irreducible k-points. The sums over the Fermi surface are at 300 K, without spin–orbit coupling. The plasma frequency is Drude's, unscreened. All electrons are taken to have one mean free path λ, which isn't calculated. Correlations that make electrons heavier are left out."], "values": {"plasma_frequency_eV": 1.98, "rms_fermi_velocity_1e5_m_per_s": 2.12, "resistivity_times_mean_free_path_1e-16_ohm_m2": 28.9, "lowest_plasma_frequency_eV": 1.96, "highest_plasma_frequency_eV": 2.02, "resistivity_times_mean_free_path_along_best_axis_1e-16_ohm_m2": 27.5, "resistivity_times_mean_free_path_along_worst_axis_1e-16_ohm_m2": 31.9}, "structure": {"cell": {"a": 8.062, "c": 5.465}, "sites": [["Ti", "2c", "1/3", "2/3", 0], ["Ti", "2d", "1/3", "2/3", 0.5], ["Ti", "6k", 0.2496, 0, 0.2573], ["Sb", "6k", 0.392, 0, 0.7476], ["P", "1a", 0, 0, 0]], "relaxed_in": "r²SCAN", "starting_structure": "a guess, made by putting other elements into another crystal's structure, and relaxing or resizing it with learned potentials"}, "ground_state": {"method": "r²SCAN", "program": "dft", "energy_above_hull_meV_per_atom": 0, "magnetic_order": "none"}, "notes_on_the_results": {"notes": ["The plasma frequency is 1.96 eV in the ab plane and 2.02 along c, with a root mean square of 1.98. On their own k-mesh, these sums have 0.60 states per eV and atom at the Fermi level.", "The resistivity times λ is 27.5 × 10⁻¹⁶ Ω m² in the ab plane and 31.9 along c, with a harmonic mean of 28.9."]}, "run_times": {"this_property": ["r²SCAN single point with band energies, 7 runs (17 atoms, 175 k-points): from 12 s (bands at 44 k-points) to 52 s (bands at 621 k-points) on 16 vCPUs, summing to 3.7 min.", "BoltzTraP2, band interpolation and Boltzmann transport, 4 runs (17 atoms): from 4 s (9 bands, 44 irreducible k-points) to 7 s (10 bands, 621 irreducible k-points) on 4 vCPUs (AMD EPYC), summing to 19 s.", "Together these used 60 vCPU-minutes."]}}